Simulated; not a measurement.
{"property": "how strain changes a point defect's energies", "host": "polar Hf0.5Zr0.5O2 with its cations ordered", "formula": "HfZrO4", "defect": "F on a site of O paired with Y on a site of Hf", "symbol": "F_O–Y_Hf", "method": "Plane-wave PAW DFT, in a supercell of 144 sites with one k-point away from Γ, Gaussian smearing of 0.01 eV and no symmetry, at 0 K and without vibrations, dispersion or spin–orbit coupling. Each charge starts from its own lowest site, structure and spin, which a search of many sites, rebonded shapes and random moves had found in r²SCAN and HSE06, without strain and with an older build. HSE06 relaxed the atoms to 0.005 eV/Å without strain, and to 0.01 at each strain of the series. DD-r²SCAN and r²SCAN each moved the atoms again, without strain. Each method has its own lattice and elastic constants, and its cutoff's middle is 510 eV in HSE06, 570 eV in DD-r²SCAN and 570 eV in r²SCAN. DD-r²SCAN is a dielectric-dependent global hybrid on r²SCAN, whose 20.5% of exact exchange is the inverse of r²SCAN's optical permittivity. Each relaxed cell was searched for lower electronic states. A strained one starts from the unstrained structure and magnetic order, so another form may come lower under strain. Dipoles come from the stress less the perfect supercell's, averaged over the defect's own symmetry. Charged formation energies have Kumagai and Oba's correction, with r²SCAN's static permittivity and its slope in the strain. Their dipoles take the band edge's own slope, in place of the program's estimated offset.", "known_error": "Against measurements, and as a share of their mean size, HSE06 missed the volumes of 12 dopants in Si, Ge, GaAs and diamond by 20% on average, the pressure shifts of 16 levels in Si, Ge, GaAs and InP by 19%, and the traceless dipoles of 6 defects in Si and diamond by 26%, with every clear sign right. Most of those levels' shifts are largely the band's own. No other host was checked, and so no oxide or nitride.", "definitions": "Strain and stress are positive in tension. The conventional cell's a lies along x and its b in the plane of x and y, and tensors are listed as xx, yy, zz, yz, xz and xy. The elastic dipole is minus the formation energy's slope in the strain, with the atoms' chemical potentials fixed. The relaxation volume is that energy's slope in the pressure, where 1 Å³ is 6.24 meV/GPa. It's the crystal's change of volume at a fixed number of sites. An atom's listed neighbours are only its nearest, and may leave out bonds that are over about a tenth longer. A charged defect's values depend on where its electrons go, and have the Fermi level tied to the valence band's top unless they name the conduction band. Where a strain splits either edge, dipoles and slopes take its mean, while the series takes the highest valence state and the lowest conduction one. Under biaxial strain the crystal is a film on the named plane with a free face, and under uniaxial stress a bar along the named direction with free sides, both by linear elasticity. The values hold only for the printed form and its copies under the host's symmetry. Any form on an unlike site or along an unlike bond wasn't strained, though it can lie close in energy and have slopes of the other sign.", "notes": ["By the search it can also take the charge +1, at which it wasn't strained."], "host_crystal": {"space_group": "Pc", "a_b_c_Å": {"HSE06": [5.256, 5.046, 5.072], "DD-r²SCAN": [5.242, 5.034, 5.059], "r²SCAN": [5.265, 5.051, 5.078]}, "β_in_HSE06_degrees": 90.2, "volume_per_atom_Å3": {"HSE06": 11.21, "DD-r²SCAN": 11.13, "r²SCAN": 11.25}, "bulk_modulus_GPa": {"HSE06": 215, "DD-r²SCAN": 227, "r²SCAN": 214}, "elastic_constants_in_HSE06_GPa": {"C11": 370, "C12": 141, "C13": 105, "C22": 415, "C23": 132, "C25": 3, "C33": 406, "C35": 3, "C44": 95, "C46": -2, "C55": 88, "C66": 130}, "band_gap_eV": {"HSE06": 5.63, "DD-r²SCAN": 6.36, "r²SCAN": 4.47}, "gap_under_pressure_meV_per_GPa": {"HSE06": 10.9, "DD-r²SCAN": 13.5, "r²SCAN": 13.0}, "dipole_to_add_per_unit_charge_for_the_conduction_band_in_HSE06_eV": [-0.3, 3.6, 4.3, 0.0, 0.6, 0.0]}, "states": [{"charge": 0, "net_spin_μB": 0, "structure_in_HSE06": {"point_group_within_0.1_Å": "1", "in_words": "One F has 1 Y at 2.20 Å, 1 Zr at 2.21 Å, 1 Hf at 2.23 Å and 1 O at 2.41 Å, and lies on a site of O, which in the perfect crystal has 3 neighbours at a mean 2.11 Å. One Y has 6 O at 2.19 to 2.33 Å and 1 F at 2.20 Å, and lies on a site of Hf, which in the perfect crystal has 7 neighbours at a mean 2.15 Å.", "nearest_atoms_Å": ["Y 0.45 -0.92 0.40", "F -0.45 0.92 -0.42", "O -1.01 -1.93 1.69", "Hf -2.28 1.91 0.37", "Zr 0.14 1.91 -2.30", "O 1.58 -2.31 -0.95", "O 2.21 0.21 -0.44", "O 1.01 0.17 2.30", "O 1.73 -2.27 1.68", "O -1.18 -1.88 -0.95", "O -1.16 3.17 -0.93"]}, "Bader_charges_and_volumes_in_HSE06": "F -0.83 e and 11.1 Å³; Y +2.28 e and 11.3 Å³; the perfect host's Hf +2.78 e and 9.7 Å³; the perfect host's O -1.38 e and 11.9 Å³; the perfect host's Zr +2.74 e and 9.8 Å³", "elastic_dipole_eV": {"HSE06": [8.1, 9.2, 10.1, -2.6, 0.2, -1.4], "DD-r²SCAN": [8.7, 9.6, 10.4, -2.7, 0.2, -1.4], "r²SCAN": [8.4, 9.3, 10.2, -2.6, 0.1, -1.4]}, "relaxation_volume_Å3": {"HSE06": 6.8, "DD-r²SCAN": 6.7, "r²SCAN": 6.9}, "slopes_of_the_formation_energy": {"meV_per_%_of_biaxial_strain": {"(0 0 1)": {"HSE06": -114, "DD-r²SCAN": -120, "r²SCAN": -116}}, "meV_per_%_of_strain_under_uniaxial_stress": {"[1 0 0]": {"HSE06": -38, "DD-r²SCAN": -39, "r²SCAN": -39}}}}, {"charge": -2, "net_spin_μB": 0, "structure_in_HSE06": {"point_group_within_0.1_Å": "1", "in_words": "One Y has 6 O at 2.15 to 2.38 Å, 1 F at 2.35 Å and 1 O at 2.56 Å, and lies 0.15 Å from a site of Hf, which in the perfect crystal has 7 neighbours at a mean 2.15 Å. One F has 2 Zr at 2.19 Å, 1 Y at 2.35 Å and 2 O at 2.50 to 2.56 Å, and lies 0.24 Å from a site of O, which in the perfect crystal has 3 neighbours at a mean 2.10 Å. The host's other largest moves are O by 0.58 Å and Zr by 0.33 Å.", "nearest_atoms_Å": ["Y -0.34 -0.48 -1.02", "F 0.36 0.49 1.00", "O -1.19 1.22 -2.01", "Zr 2.18 -0.58 1.55", "Zr -0.84 2.21 1.64", "O -1.62 -1.68 0.30", "O 1.55 0.51 -1.79", "O -1.88 -1.60 -2.33", "O 0.88 -1.97 -2.33", "O 1.09 -1.85 0.29", "O -2.02 0.87 0.36"]}, "Bader_charges_and_volumes_in_HSE06": "Y +2.28 e and 11.3 Å³; F -0.83 e and 11.3 Å³", "elastic_dipole_eV": {"HSE06": [7.6, 17.6, 22.3, -3.4, 0.9, -1.7], "DD-r²SCAN": [8.2, 17.8, 23.7, -4.3, 1.0, -2.4], "r²SCAN": [7.5, 17.3, 22.9, -3.5, 0.7, -1.9]}, "relaxation_volume_Å3": {"HSE06": 11.5, "DD-r²SCAN": 11.6, "r²SCAN": 11.7}, "relaxation_volume_with_the_Fermi_level_at_the_conduction_band_Å3": {"HSE06": 8.0, "DD-r²SCAN": 7.3, "r²SCAN": 7.6}, "slopes_of_the_formation_energy": {"meV_per_%_of_biaxial_strain": {"(0 0 1)": {"HSE06": -122, "DD-r²SCAN": -117, "r²SCAN": -110}}, "meV_per_%_of_strain_under_uniaxial_stress": {"[1 0 0]": {"HSE06": 11, "DD-r²SCAN": 13, "r²SCAN": 16}}}}], "levels": [{"transition": "(0/-2)", "notes": ["These charges' lowest forms are different centres, on unlike sites, along unlike axes or with their parts exchanged. So this level and its shifts hold only if the defect can move from one to the other.", "In r²SCAN it lies outside the gap."], "above_the_valence_band_eV": {"HSE06": 5.38, "DD-r²SCAN": 5.83, "r²SCAN": 4.54}, "growth_of_its_distance_from_the_valence_band_meV_per_GPa": {"HSE06": 15, "DD-r²SCAN": 15, "r²SCAN": 15}, "growth_of_its_distance_from_the_conduction_band_meV_per_GPa": {"HSE06": -4, "DD-r²SCAN": -2, "r²SCAN": -2}}], "agreement_of_the_methods": "Each of the defect's volumes and slopes has 3 methods. Of the 8 that aren't close to zero, they agree on every sign, and their range is a median 4% of the largest size. They agree on the order of the charges' volumes.", "series_in_HSE06": {"hydrostatic_pressure": {"volume_change_%": [-1.5, 0.0, 1.5], "pressure_GPa": [3.38, 0.0, -3.06], "band_gap_eV": [5.668, 5.627, 5.598], "charge_0": {"change_in_formation_energy_meV": [138, 0, -134], "mean_distance_from_F_to_its_1_nearest_Y_Å": [2.189, 2.2, 2.212], "mean_distance_from_Y_to_its_6_nearest_O_Å": [2.243, 2.255, 2.267]}, "charge_-2": {"change_in_formation_energy_meV": [239, 0, -228], "mean_distance_from_Y_to_its_6_nearest_O_Å": [2.26, 2.272, 2.281], "mean_distance_from_F_to_its_2_nearest_Zr_Å": [2.168, 2.187, 2.214]}, "(0/-2)_between_different_centres_above_the_valence_band_eV": [5.427, 5.376, 5.329]}, "biaxial_strain_on_(0 0 1)": {"strain_%": [-2.0, -1.0, 0.0, 1.0, 2.0], "stress_GPa": [-10.21, -4.89, 0.0, 4.36, 8.01], "volume_change_per_unit_strain": 1.42, "band_gap_eV": [5.648, 5.638, 5.627, 5.625, 5.643], "rise_of_the_valence_top_beyond_its_mean_slope_meV": [0, -1, 0, -4, -19], "charge_0": {"change_in_formation_energy_meV": [229, 115, 0, -112, -215], "mean_distance_from_F_to_its_1_nearest_Y_Å": [2.172, 2.186, 2.2, 2.214, 2.228], "mean_distance_from_Y_to_its_6_nearest_O_Å": [2.234, 2.245, 2.255, 2.266, 2.278]}, "charge_-2": {"change_in_formation_energy_meV": [184, 110, 0, -146, -284], "mean_distance_from_Y_to_its_6_nearest_O_Å": [2.25, 2.261, 2.272, 2.277, 2.288], "mean_distance_from_F_to_its_2_nearest_Zr_Å": [2.13, 2.156, 2.187, 2.231, 2.261]}, "(0/-2)_between_different_centres_above_the_valence_band_eV": [5.353, 5.374, 5.376, 5.359, 5.342]}, "uniaxial_stress_along_[1 0 0]": {"strain_%": [-1.0, 0.0, 1.0], "stress_GPa": [-3.24, 0.0, 2.98], "volume_change_per_unit_strain": 0.55, "band_gap_eV": [5.607, 5.627, 5.648], "charge_0": {"change_in_formation_energy_meV": [38, 0, -37], "mean_distance_from_F_to_its_1_nearest_Y_Å": [2.2, 2.2, 2.2], "mean_distance_from_Y_to_its_6_nearest_O_Å": [2.25, 2.255, 2.26]}, "charge_-2": {"change_in_formation_energy_meV": [-14, 0, 10], "mean_distance_from_Y_to_its_6_nearest_O_Å": [2.268, 2.272, 2.275], "mean_distance_from_F_to_its_2_nearest_Zr_Å": [2.178, 2.187, 2.197]}, "(0/-2)_between_different_centres_above_the_valence_band_eV": [5.35, 5.376, 5.4]}}, "run_times": ["HSE06 relaxation and search for lower states of the perfect supercell, in the DFT code (144 atoms): 38 s on one H100.", "HSE06 relaxation and search for lower states, in the DFT code, 2 runs (144 atoms): 47 to 48 s each on one H100.", "HSE06 relaxations and searches for lower states under strain of the perfect supercell, in the DFT code, 2 runs (144 atoms): 71 to 140 s each on one H200.", "HSE06 relaxations and searches for lower states under strain of the perfect supercell, in the DFT code (144 atoms): 72 s on one H100.", "HSE06 relaxations and searches for lower states under strain, in the DFT code, 2 runs (144 atoms): 252 to 375 s each on one H100.", "DD-r²SCAN relaxation and search for lower states of the perfect supercell, in the DFT code (144 atoms): 51 s on one H100.", "DD-r²SCAN relaxation and search for lower states, in the DFT code, 2 runs (144 atoms): 49 to 81 s each on one H100.", "r²SCAN relaxation and search for lower states of the perfect supercell, in the DFT code (144 atoms): 185 s on 8 vCPUs (AMD EPYC).", "r²SCAN relaxation and search for lower states, in the DFT code, 2 runs (144 atoms): 385 to 812 s each on 8 vCPUs (AMD EPYC 9755)."]}